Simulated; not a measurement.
{"material": "amorphous La₅₁Si₄₁Mg₈ oxide", "family": "silicate, aluminate and oxynitride glasses", "design": {"Al": 0, "Mg": 8, "Sr": 0, "La": 51, "Y": 0, "Sc": 0, "Ta": 0, "Ti": 0, "nitrogen": 0}, "nominal_atomic_percent": {"La": 19.14, "Si": 15.38, "Mg": 3.0, "O": 62.48}, "method": "One small cell of this glass, which a learned potential quenched from the melt. r²SCAN in the DFT code relaxed the atoms without spin, in a cell whose volume the potential had set, and HSE06 was run on the result. A gap lies between a cell's highest filled and lowest empty levels at Γ, so tail and defect states count. The formation energy is from the elements' crystals and O₂ and N₂ molecules, with no correction. The quench is many orders of magnitude faster than any real melt's, and the glass has no hydrogen or pores, so a deposited film may be denser or lighter. This composition may crystallise or unmix when it is really melted.", "check_against_measurements": "None of these values has been checked against measurements.", "atoms_in_the_cell": {"La": 14, "Mg": 3, "O": 48, "Si": 12}, "shows_crystalline_order": false, "formation_energy_ev_per_atom": -3.352, "r2scan_gap_ev": 4.39, "hse06_gap_ev": 5.502, "relaxation": {"converged": true, "steps": 6, "energy_change_ev": -0.156, "largest_force_left_ev_per_angstrom": 0.055}, "structure_from_the_learned_potential": {"cubic_cell_side_angstrom": 10.372, "positions_angstrom": {"La": [[0.95, 4.869, 6.701], [7.064, 3.743, 6.974], [9.236, 5.238, 9.456], [2.091, 0.645, 5.79], [7.077, 8.046, 0.025], [0.707, 7.466, 2.009], [5.549, 0.401, 8.27], [2.898, 3.079, 9.898], [4.42, 3.21, 3.397], [9.815, 1.788, 8.635], [4.492, 9.968, 1.996], [6.949, 7.07, 3.929], [6.983, 1.989, 0.776], [3.679, 7.422, 8.108]], "Mg": [[9.119, 9.325, 6.299], [0.681, 0.989, 2.079], [3.977, 7.423, 4.896]], "O": [[8.241, 8.485, 2.441], [3.97, 9.582, 6.435], [3.709, 2.055, 7.679], [2.37, 8.507, 3.995], [4.426, 5.99, 3.575], [0.998, 3.732, 8.872], [4.355, 1.912, 1.48], [0.261, 5.304, 1.118], [9.271, 3.885, 7.378], [1.415, 8.606, 9.311], [9.369, 9.321, 8.28], [7.175, 5.491, 0.405], [7.472, 1.887, 8.617], [0.169, 6.76, 8.036], [9.524, 7.607, 10.271], [5.373, 6.841, 6.275], [2.869, 6.987, 1.491], [4.104, 0.827, 4.327], [5.043, 6.403, 9.559], [2.365, 6.909, 6.038], [5.013, 3.524, 5.79], [3.288, 4.693, 7.627], [2.43, 3.133, 5.652], [0.548, 1.342, 4.022], [0.669, 9.012, 5.929], [7.763, 7.928, 5.993], [9.225, 3.167, 0.396], [1.811, 9.905, 1.272], [4.628, 4.972, 1.257], [7.643, 4.943, 4.69], [6.757, 3.286, 2.865], [3.706, 9.594, 9.713], [5.475, 7.542, 1.781], [9.131, 0.584, 1.771], [6.198, 8.424, 8.159], [6.3, 10.209, 0.088], [5.279, 8.857, 4.26], [9.926, 1.004, 6.381], [6.248, 0.443, 6.024], [8.442, 2.499, 4.822], [7.395, 6.026, 7.867], [1.227, 2.826, 1.569], [1.626, 0.934, 9.396], [6.691, 0.329, 2.669], [8.75, 10.272, 4.341], [0.312, 6.845, 4.295], [9.424, 3.876, 2.921], [5.528, 3.674, 9.577]], "Si": [[5.026, 10.15, 5.239], [3.678, 3.395, 6.719], [10.28, 3.772, 1.526], [9.524, 1.279, 4.835], [5.667, 5.109, 10.293], [2.145, 9.911, 10.03], [8.175, 10.092, 2.77], [10.258, 8.129, 8.884], [6.727, 7.297, 7.086], [8.046, 3.697, 3.752], [4.275, 6.434, 2.001], [1.352, 7.817, 5.079]]}}, "structure_relaxed_by_dft": {"cubic_cell_side_angstrom": 10.372, "positions_angstrom": {"La": [[0.866, 4.893, 6.621], [6.963, 3.853, 7.079], [9.255, 5.258, 9.489], [2.092, 0.614, 5.783], [7.093, 8.035, 10.36], [0.758, 7.477, 2.022], [5.528, 0.431, 8.266], [2.836, 3.131, 9.801], [4.503, 3.206, 3.409], [9.746, 1.814, 8.608], [4.521, 9.951, 1.965], [6.969, 7.056, 3.942], [6.995, 1.982, 0.801], [3.658, 7.438, 8.094]], "Mg": [[9.157, 9.298, 6.323], [0.668, 0.994, 2.051], [3.974, 7.418, 4.889]], "O": [[8.247, 8.445, 2.458], [3.946, 9.53, 6.405], [3.679, 2.075, 7.65], [2.359, 8.486, 3.979], [4.454, 5.985, 3.583], [0.945, 3.746, 8.822], [4.507, 1.905, 1.5], [0.302, 5.289, 1.122], [9.196, 3.895, 7.409], [1.434, 8.641, 9.258], [9.347, 9.306, 8.3], [7.157, 5.488, 0.396], [7.423, 1.912, 8.637], [0.163, 6.771, 8.022], [9.583, 7.618, 10.287], [5.397, 6.808, 6.289], [2.906, 6.986, 1.506], [4.102, 0.804, 4.328], [5.006, 6.416, 9.566], [2.377, 6.896, 6.029], [4.964, 3.547, 5.796], [3.228, 4.692, 7.629], [2.362, 3.161, 5.644], [0.55, 1.29, 4.001], [0.703, 8.984, 5.963], [7.766, 7.931, 6.002], [9.235, 3.163, 0.421], [1.788, 9.905, 1.249], [4.634, 4.955, 1.26], [7.702, 4.924, 4.742], [6.815, 3.32, 2.865], [3.688, 9.668, 9.72], [5.504, 7.528, 1.786], [9.142, 0.535, 1.773], [6.156, 8.467, 8.144], [6.28, 10.174, 0.108], [5.294, 8.832, 4.258], [9.929, 0.973, 6.365], [6.219, 0.426, 6.037], [8.468, 2.444, 4.783], [7.41, 6.137, 7.967], [1.24, 2.816, 1.561], [1.574, 0.967, 9.402], [6.715, 0.324, 2.691], [8.771, 10.205, 4.344], [0.321, 6.834, 4.313], [9.472, 3.891, 2.947], [5.525, 3.722, 9.498]], "Si": [[5.022, 10.116, 5.236], [3.614, 3.413, 6.689], [10.3, 3.767, 1.539], [9.53, 1.223, 4.818], [5.652, 5.117, 10.288], [2.124, 9.948, 10.014], [8.185, 10.049, 2.771], [10.274, 8.133, 8.883], [6.723, 7.336, 7.101], [8.094, 3.69, 3.784], [4.308, 6.424, 2.012], [1.363, 7.808, 5.08]]}}, "run_times": ["a learned potential's quench at 7 K/ps in LAMMPS, 4 melts to a run, 4 runs (397 to 400 atoms): 2,312 to 2,720 s each on 4 vCPUs (Intel Xeon).", "a learned potential's quench of 6 small cells in LAMMPS (80 atoms): 213 s on 4 vCPUs (AMD EPYC).", "r²SCAN relaxation, 6 runs (77 to 83 atoms): 27 to 116 s each on 16 vCPUs (AMD EPYC).", "r²SCAN single point, 6 runs (77 to 83 atoms): 6 to 17 s each on 16 vCPUs (AMD EPYC).", "HSE06 single point, 6 runs (77 to 83 atoms): 14 to 26 s each on 16 vCPUs (AMD EPYC)."]}